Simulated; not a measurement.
{"capacitor": "A film of monoclinic (P2₁/c) HfO₂ (001), 8 cation planes thick, at the polar bulk's lattice, between Mo(110) electrodes", "model": "It's a periodic stack at 0 K, which starts as one domain with abrupt, coherent interfaces, though the search may move their outermost anions. One slab of the electrode joins the film's top to the next image's bottom, which shorts the capacitor. The cell's area is 78.5 Å², each plane has 6 of the film's cations, and the electrodes are strained onto it. Below, the bulk is a crystal that is held at the film's lattice in the plane, and relaxed across it. Unless a change is named, the film starts stoichiometric, with each face ending in half of a plane of O, one for each outermost cation. Its twofold axis lies in the plane, along the polar bulk's long axis, and is listed first. Polarisation is counted from the cubic fluorite's, with every O kept between its two planes of cations.", "method": "Plane-wave PAW DFT in VASP 6.6.1 at 520 eV, with 2 irreducible k-points, Gaussian smearing of 0.15 eV and no spin. For each face the learned potential PET-MAD proposed structures, from a basin-hopping search of the registry and the outermost atoms' places, at one orientation of the electrode. Where it found several low ones, they were ranked by three DFT steps each, in a film of 6 cation planes whose middle was held as in the bulk. The whole stack's atoms and its third cell vector were then relaxed in r²SCAN+rVV10, with PET-MAD proposing the steps. Every other method is a single point on that structure. A barrier is the distance from the Fermi level to the film's band edge, extrapolated to its outermost cations along the straight line of the electrostatic potential at its middle's atoms, whose slope is the field. In a polar (001) fluorite that line is fitted with a tail from each face, which falls to 31% a plane, so its field is the one that the middle would have without the faces' distortions. r²SCAN+rVV10's edges are those of a crystal that repeats the film's middle, on a Γ-centred mesh and without spin–orbit coupling. Each other method's edges are those, moved by its difference from r²SCAN+rVV10 in the bulk. r²SCAN+rVV10, PBEsol, LDA and RPBE, whose gaps are too small, are each self-consistent in the whole stack, as is TASK, whose gap is wider. The values with HSE06's edges keep r²SCAN+rVV10's potential and Fermi level in the stack. The polarisation is the Berry phase of the crystal that repeats the middle, and the displacement field adds the electrons' response to the film's field, by PBEsol's optical permittivity. A layer's offset is null where it lacks a fifth or more of the bulk's anions. A contact is a pair within 1.2 times the sum of its covalent radii, and isn't a bond where anions lie between two metals.", "known_errors": "These ideal interfaces miss our marks against measured ones, which are rough, oxidised and full of defects. Our 52 barriers with HSE06's edges are a mean of 0.6 eV (28%) off, counting three that we couldn't calculate as wholly wrong, and their changes between electrodes 0.47 eV (94%), with 71% of signs right. In GaN the Fermi level always came out too near the valence band, by up to 1.2 eV. In our own tests, HSE06 in the whole stack differed from its edges alone by a mean of 0.15 eV, and by up to 0.7 (25%). An electrode twice as thick moved two stacks' barriers by up to 0.07 eV (3%), and Quantum ESPRESSO matched VASP's PBEsol barriers to a mean of 0.01 eV (under 1%). These energies have no measured values to be checked against. Faces of nearly the same energy can have very different barriers, and the search can miss a lower one. Between HfO₂, Hf₀.₅Zr₀.₅O₂ and ZrO₂ on one electrode, beyond the usual shift between those films, 30% of the barriers differed by over 0.25 eV (14% of their mean), and the worst by 2.5 eV, which can reverse the change on switching. So such a difference may come from the face that was found, and not from the film or electrode.", "numerical_checks": "The relaxation took 5 DFT points, and left a largest force of 0.017 eV/Å. A single point with spin ended with no moment over 0.05 µB. A finer k-mesh moves PBEsol's barriers by up to 0.012 eV (0.3% of its gap), and the voltage across the film from 0.001 to 0.001 V.", "the_film's_bulk": {"lattice": "held at the film's in the plane", "atoms_in_its_cell": 12, "that_cell's_r²SCAN+rVV10_edges_A": [5.221, 5.012, 5.23], "angles_deg": [98.7, 90.0, 90.0], "gaps_eV": {"r²SCAN+rVV10": 4.65, "PBEsol": 4.08, "LDA": 4.0, "RPBE": 4.26, "TASK": 5.51, "HSE06": 5.78}, "the_polar_phase's_r²SCAN+rVV10_polarisation_across_the_film_uC_per_cm2": 54.8, "its_PBEsol_optical_permittivity": 5.0}, "the_electrodes": {"crystal": "bcc Mo", "face": "Mo(110)", "r²SCAN+rVV10_bulk_a_b_c_A": [3.14, 3.14, 3.14], "principal_strains_to_fit_the_film_percent": [2.1, 0.3], "atomic_planes": 5, "atoms_in_its_first_plane": {"Mo": 11}}, "against_the_polar_film": {"about": "Both capacitors have the same atoms and the polar bulk's lattice in the plane, and each has its own lowest interfaces.", "this_film": "It stays monoclinic.", "the_polar_film": "It stays polar, with 105% of the bulk's polarisation across its middle.", "energy_over_the_polar_capacitor_meV_per_formula_unit": {"r²SCAN+rVV10": -14.0, "PBEsol": -26.0, "LDA": -14.0, "RPBE": -70.0, "the_methods_agree_in_sign": "yes", "PBEsol_on_a_finer_k-mesh": -24.0}, "the_same_for_the_bulk_crystals_in_that_plane_meV_per_formula_unit": {"r²SCAN+rVV10": -40.0, "PBEsol": -53.0, "LDA": -45.0, "RPBE": -77.0}, "what_the_two_interfaces_and_the_field_add_to_that_difference_J_per_m2": {"r²SCAN+rVV10": 0.25, "PBEsol": 0.27, "LDA": 0.31, "RPBE": 0.07}}, "the_film": {"outcome": "It stays monoclinic.", "between_the_outermost_cation_planes_A": 18.15, "barriers_at_the_bottom_and_top_eV": {"HSE06's edges on r²SCAN+rVV10's line-up": {"for_electrons": [1.74, 1.74], "for_holes": [4.0, 4.0]}, "r²SCAN+rVV10": {"for_electrons": [1.34, 1.34], "for_holes": [3.28, 3.28]}, "PBEsol": {"for_electrons": [1.08, 1.08], "for_holes": [2.96, 2.96]}, "LDA": {"for_electrons": [1.0, 1.0], "for_holes": [2.96, 2.96]}, "RPBE": {"for_electrons": [1.2, 1.2], "for_holes": [3.02, 3.01]}, "TASK": {"for_electrons": [1.75, 1.75], "for_holes": [3.73, 3.72]}, "PBEsol_on_a_finer_k-mesh": {"for_electrons": [1.09, 1.09], "for_holes": [2.95, 2.95]}}, "upward_field_in_the_film_MV_per_cm": {"r²SCAN+rVV10": 0.0, "PBEsol": 0.0, "LDA": 0.0, "RPBE": 0.0, "TASK": 0.0}, "r²SCAN+rVV10_in_the_middle": {"upward_polarisation_of_its_structure_at_no_field_uC_per_cm2": 0.0, "upward_displacement_field_uC_per_cm2": 0.0, "strain_across_the_film_percent": 0.4}, "r²SCAN+rVV10_cation_planes_from_the_bottom": {"height_A": [0.0, 2.58, 5.18, 7.78, 10.37, 12.97, 15.57, 18.15], "cations'_offset_above_their_layer's_anions_A": [null, 0.0, 0.0, 0.0, 0.0, 0.0, 0.0, null], "that_offset_in_the_bulk_A": [0.0, 0.0, 0.0, 0.0, 0.0, 0.0, 0.0, 0.0], "states_at_the_Fermi_level_per_eV_and_cation": [0.1, 0.0042, 0.00028, 1.9e-05, 1.9e-05, 0.00028, 0.0042, 0.1], "cations'_mean_Bader_charge_e": [2.41, 2.64, 2.64, 2.64, 2.64, 2.64, 2.64, 2.41]}, "r²SCAN+rVV10_interfaces": {"bottom": {"outermost_cations_to_the_electrode's_first_plane_A": 2.77, "that_plane's_buckling_A": 0.3, "outermost_non-metals'_heights_beyond_those_cations_A": {"O": [0.36, 0.53, 0.56, 1.13, 1.15, 1.25]}, "contacts_from_the_film_to_the_electrode": [{"pair": "O–Mo", "per_nm2": 12.7, "shortest_and_mean_A": [2.09, 2.22]}, {"pair": "Hf–Mo", "per_nm2": 25.5, "shortest_and_mean_A": [2.81, 3.36]}], "Bader_charge_of_the_electrode's_nearer_half_e_per_nm2": 1.43, "outermost_non-metals'_mean_Bader_charges_e": {"O": -1.27}, "search": "PET-MAD relaxed 192 structures, and DFT tried 4. In J/m² over the chosen one they had 0.00, 0.01, 0.04, 0.14 in r²SCAN+rVV10, roughly, and 0.00, 0.02, 0.05, 0.06 on PET-MAD."}, "top": {"outermost_cations_to_the_electrode's_first_plane_A": 2.77, "that_plane's_buckling_A": 0.3, "outermost_non-metals'_heights_beyond_those_cations_A": {"O": [0.36, 0.53, 0.56, 1.14, 1.15, 1.25]}, "contacts_from_the_film_to_the_electrode": [{"pair": "O–Mo", "per_nm2": 12.7, "shortest_and_mean_A": [2.09, 2.22]}, {"pair": "Hf–Mo", "per_nm2": 25.5, "shortest_and_mean_A": [2.81, 3.35]}], "Bader_charge_of_the_electrode's_nearer_half_e_per_nm2": 1.43, "outermost_non-metals'_mean_Bader_charges_e": {"O": -1.27}, "search": "PET-MAD relaxed 192 structures, and DFT tried 4. In J/m² over the chosen one they had 0.00, 0.01, 0.08, 0.07 in r²SCAN+rVV10, roughly, and 0.00, 0.02, 0.04, 0.08 on PET-MAD."}}, "r²SCAN+rVV10_structure": {"formula": "O96Hf48Mo55", "cell_A": [[5.221, 0.0, 0.0], [0.0, 15.035, 0.0], [0.244, 5.583, 32.377]], "only_these_atoms_are_printed": "those from 0.7 Å inside the outermost cations' planes to 3.7 Å outside", "atoms_x_y_z_A": "Mo 0.69 10.47 -2.90; Mo 2.00 2.44 -2.88; Mo 2.90 11.96 -2.85; Mo 1.59 5.04 -2.83; Mo 3.99 6.35 -2.83; Mo 1.22 7.80 -2.81; Mo 4.85 0.91 -2.75; Mo 2.40 14.66 -2.70; Mo 5.18 13.32 -2.65; Mo 4.34 3.71 -2.63; Mo 3.59 8.97 -2.60; O 1.40 1.26 -1.25; O 1.77 11.23 -1.15; O 1.25 6.47 -1.13; O 4.00 8.81 -0.56; O 4.41 3.34 -0.53; O 4.73 13.10 -0.36; Hf 0.22 10.19 -0.14; Hf 0.14 5.07 -0.12; Hf 0.18 14.99 -0.09; Hf 2.77 2.32 0.08; Hf 2.72 7.38 0.09; Hf 2.85 12.41 0.18; O 1.92 14.12 0.44; O 1.73 3.98 0.48; O 1.49 8.90 0.61; O 3.76 10.92 17.54; O 3.52 0.80 17.67; O 3.33 5.70 17.71; Hf 2.39 7.42 17.97; Hf 2.52 12.45 18.06; Hf 2.47 2.47 18.06; Hf 5.06 4.83 18.23; Hf 5.11 14.75 18.26; Hf 5.03 9.64 18.29; O 0.52 6.72 18.51; O 0.83 1.45 18.68; O 1.25 11.01 18.71; O 4.00 13.35 19.28; O 3.48 8.59 19.29; O 3.85 3.53 19.39; Mo 1.66 10.86 20.75; Mo 0.91 1.08 20.77; Mo 0.06 6.50 20.79; Mo 2.85 5.16 20.85; Mo 0.40 3.88 20.90; Mo 4.03 12.02 20.95; Mo 3.65 14.78 20.97; Mo 1.25 13.47 20.98; Mo 2.35 7.86 20.99; Mo 3.24 2.35 21.03; Mo 4.56 9.35 21.04"}}, "run_times": ["r²SCAN+rVV10 relaxation of the film's bulk crystal in VASP, 2 runs (12 atoms): 678 to 857 s each on 32 vCPUs (AMD EPYC).", "r²SCAN+rVV10, PBEsol, LDA, RPBE, TASK band edges of the film's bulk crystal in VASP, 2 runs (12 atoms): 100 to 106 s each on 32 vCPUs (AMD EPYC).", "HSE06 band edges of the film's bulk crystal in VASP, 2 runs (12 atoms): 1,671 to 2,133 s each on 32 vCPUs (AMD EPYC).", "r²SCAN+rVV10 Berry phases and PBEsol optical permittivity of the film's bulk crystal in VASP (12 atoms): 1,045 s on 32 vCPUs (AMD EPYC).", "r²SCAN+rVV10 relaxation of an electrode's bulk crystal in VASP (2 atoms): 164 s on 16 vCPUs (AMD EPYC).", "search for an interface's structure with the learned potential PET-MAD, 4 runs (127 atoms): 603 to 1,090 s each on 32 vCPUs (AMD EPYC, Intel Xeon).", "first relaxation of a capacitor with the learned potential PET-MAD, 16 runs (163 to 199 atoms): 14 to 64 s each on 8 vCPUs (AMD EPYC, Intel Xeon).", "r²SCAN+rVV10 relaxation of a capacitor in VASP, with steps from PET-MAD, 16 runs (163 to 199 atoms): 1,225 to 4,509 s each on 32 vCPUs (AMD EPYC, Intel Xeon).", "r²SCAN+rVV10 single point of a capacitor in VASP, with Bader charges by critic2, 2 runs (199 atoms): 1,460 to 1,961 s each on 32 vCPUs (AMD EPYC).", "PBEsol, LDA, RPBE single points of a capacitor in VASP, 2 runs (199 atoms): 1,441 to 1,865 s each on 32 vCPUs (AMD EPYC).", "PBEsol single point of a capacitor in VASP, 2 runs (199 atoms): 1,427 to 1,591 s each on 32 vCPUs (Intel Xeon).", "r²SCAN+rVV10 single point of a capacitor with spin in VASP, 2 runs (199 atoms): 2,649 to 4,028 s each on 32 vCPUs (AMD EPYC).", "TASK single point of a capacitor in VASP, 2 runs (199 atoms): 1,909 to 1,920 s each on 32 vCPUs (AMD EPYC).", "r²SCAN+rVV10 band edges and Berry phase of a crystal that repeats the film's middle in VASP, 2 runs (12 atoms): 92 to 115 s each on 32 vCPUs (AMD EPYC)."]}